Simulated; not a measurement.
{"property": "nucleation of a metal on a surface: a small cluster, flat against heaped", "metal": "Bi", "atoms": 4, "substrate": "Cu(111)", "series": ["Bi clusters on Cu(111), by the number of atoms", "Clusters of 4 atoms on Cu(111), by the metal", "Clusters of 4 Bi atoms, by the substrate"], "slab": "The slab was cut from the bulk crystal, and its lowest 32 atoms are held. Its cell has 64 atoms.", "method": "Plane-wave PAW DFT, with a dipole correction, a 3×3 k-mesh and 0.15 eV of Gaussian smearing, from which the energies are extrapolated to none. r²SCAN+rVV10 (cutoff 450 eV) chose the structures. RPBE (420 eV) and PBEsol (420 eV) relaxed those again wherever they give a value, with no wider search. Each of these has its own lattice constant. In the DFT code each final energy had a search for lower electronic states with collinear spins, which doesn't try every magnetic order. There is no spin–orbit, zero-point or thermal term, and no vibrations were calculated. The free atom is in each method's lowest state, which needn't be the real atom's.", "search": "The learned potentials PET-MAD-S v1.6.0 and PET-OMat-S v1.0.0 (with D3) relaxed 216 random, grown and altered starts, and any that split or came within 4.3 Å of its periodic image was dropped. r²SCAN+rVV10 at 450 eV on a 2×2 k-mesh shifted off Γ began to relax 9 of their low structures, and went on with 4, of which 2 had the full settings. A potential also chose some of the relaxations' steps, but every structure here ends on DFT's own forces (at most 0.06 eV/Å, or 0.08 in the other relaxed methods).", "definitions": "A cluster is heaped if an atom sits on top of others, or stands over 1.2 Å above one and clearly further from the slab, so an upright one counts. Any other is called flat, and can be tilted, puckered or even three-dimensional. Either may be a saddle. One under which a bond of the slab has parted counts apart, as reacted. Reactions, alloying and defects weren't searched for. But for their difference, the energies are of the lower of flat and heaped, and a positive binding is a gain.", "known_errors": "This method missed our own marks against measurements. In r²SCAN+rVV10, dimers' binding on metals had a median error of 47% (0.09 eV; always guessing the measured median gives 34%), too strong in 6 of 14, with the right sign in 10 of 11 changes over 0.1 eV. Lone atoms' binding, nearly all on metals, had a median error of 26% (0.53 eV; always guessing the measured median gives 15%), too strong in 21 of 26, with the right sign in 48 of 62 changes over 0.1 eV. Whether the flat cluster of six is the lower gave the observed wetting in 50 of 59 pairs, and wrongly said 'wets' in 9 and 'does not wet' in 0, while guessing that metals alone are wetted gets 50. No nitride, silica or passivated face was among these. A search of twice the effort from another seed, on 25 random pairs of this sort, ended over 0.1 eV lower for 8 of 129 structures and as much higher for 1 (by at most 1.2 eV, or 11% of that one's binding against free atoms). It found 6 forms that the first hadn't, and missed 3. With a denser mesh (and a metal one layer thicker) or a wider sheet, the binding per atom of 12 clusters of four against free atoms moved by at most 0.09 eV (2%). Heaped less flat moved by at most 0.11 eV (10% of its mean size), but for one case whose new search missed the lowest heap, by 2.0 eV.", "doubts": ["Some of these results are doubtful; see the notes after them."], "energies_eV": {"heaped less flat, for the whole cluster (positive if flat is lower)": {"r²SCAN+rVV10": 2.29, "RPBE": 1.6, "PBEsol": 2.03}, "binding per atom, against lone adatoms": {"r²SCAN+rVV10": 0.29, "RPBE": 0.25, "PBEsol": 0.32}, "binding of the last atom, against a lone adatom": {"r²SCAN+rVV10": 0.39, "RPBE": 0.27, "PBEsol": 0.4}, "binding per atom, against free atoms": {"r²SCAN+rVV10": 3.28, "RPBE": 2.62, "PBEsol": 3.58}, "binding against two clusters, of 2 and 2 atoms": {"r²SCAN+rVV10": 0.56, "RPBE": 0.5, "PBEsol": 0.6}}, "agreement_on_the_sign": {"heaped less flat, for the whole cluster (positive if flat is lower)": "all 3 methods agree", "binding per atom, against lone adatoms": "all 3 methods agree"}, "structures_in_r²SCAN+rVV10": {"surface_cell_ang": [[10.07, 0.0], [5.04, 8.72]], "flat": {"shape": "planar", "raised_atoms": 0, "distances_between_neighbours_ang": [3.11, 3.12, 3.2, 3.2], "each_atom's_nearest_in_the_slab_ang": ["Cu 2.63, Cu 2.80, Cu 2.81", "Cu 2.63, Cu 2.80, Cu 2.81", "Cu 2.63, Cu 2.80, Cu 2.81", "Cu 2.63, Cu 2.80, Cu 2.81"], "heights_over_the_clean_slab's_highest_atom_but_H_ang": [2.33, 2.33, 2.33, 2.33], "largest_move_of_a_slab_atom_but_H_ang": 0.07, "bader_charge_e": 0.41, "atoms'_Hirshfeld_moments_muB": [0.0, 0.0, 0.0, 0.0], "moment_of_the_cell_muB": 0.0, "work_function_eV": 4.05, "binding_within_the_cluster_lifted_off_and_frozen_eV": 5.67, "binding_of_that_frozen_cluster_to_the_slab_eV": 7.44, "distance_to_its_periodic_image_ang": 5.8, "atoms_from_its_middle_ang": ["Bi 2.17 -0.55 0.00", "Bi 0.60 2.15 0.00", "Bi -2.16 0.55 0.00", "Bi -0.61 -2.15 0.00"], "nearest_slab_atoms_ang": ["Cu -3.19 1.11 -2.35", "Cu -0.63 -3.32 -2.35", "Cu 0.64 3.32 -2.36", "Cu 3.20 -1.11 -2.36", "Cu -0.64 1.12 -2.28", "Cu 0.65 -1.12 -2.28", "Cu 1.91 1.10 -2.26", "Cu -1.89 -1.10 -2.26"]}, "heaped": {"shape": "three-dimensional", "raised_atoms": 1, "distances_between_neighbours_ang": [3.07, 3.07, 3.08, 3.25, 3.25, 3.27], "each_atom's_nearest_in_the_slab_ang": ["Cu 4.93", "Cu 2.65, Cu 2.85, Cu 2.86", "Cu 2.66, Cu 2.85, Cu 2.85", "Cu 2.65, Cu 2.85, Cu 2.85"], "heights_over_the_clean_slab's_highest_atom_but_H_ang": [4.78, 2.35, 2.35, 2.35], "largest_move_of_a_slab_atom_but_H_ang": 0.1, "bader_charge_e": 0.42, "atoms'_Hirshfeld_moments_muB": [0.0, 0.0, 0.0, 0.0], "moment_of_the_cell_muB": 0.0, "work_function_eV": 3.86, "binding_within_the_cluster_lifted_off_and_frozen_eV": 7.25, "binding_of_that_frozen_cluster_to_the_slab_eV": 3.57, "distance_to_its_periodic_image_ang": 6.8, "atoms_from_its_middle_ang": ["Bi -0.01 -0.01 1.82", "Bi 0.00 -1.88 -0.61", "Bi 1.63 0.94 -0.61", "Bi -1.62 0.95 -0.61"], "nearest_slab_atoms_ang": ["Cu 0.01 -2.96 -3.03", "Cu -2.56 1.49 -3.03", "Cu 2.58 1.49 -3.03", "Cu 1.30 -0.74 -2.88", "Cu 0.01 1.50 -2.88", "Cu -1.28 -0.74 -2.88"]}}, "lone_adatom": {"binding_against_the_free_atom_eV": {"r²SCAN+rVV10": 2.99, "RPBE": 2.37, "PBEsol": 3.26}, "in_r²SCAN+rVV10": {"each_atom's_nearest_in_the_slab_ang": ["Cu 2.60, Cu 2.60, Cu 2.60"], "heights_over_the_clean_slab's_highest_atom_but_H_ang": [2.1], "largest_move_of_a_slab_atom_but_H_ang": 0.08, "bader_charge_e": 0.14, "atoms'_Hirshfeld_moments_muB": [0.0], "moment_of_the_cell_muB": 0.0, "work_function_eV": 4.64}}, "free_atom's_unpaired_electrons": {"r²SCAN+rVV10": 3.0, "RPBE": 3.0, "PBEsol": 3.0}, "clean_slab_in_r²SCAN+rVV10": {"work_function_eV": 4.93}, "other_runs": "Those of the lone adatom, the clean slab and the other references are in this pair's record of two atoms, and each smaller cluster's in its own.", "notes_on_the_results": {"doubts": ["With 4 Bi a learned potential gave a lower structure that came too near its periodic image, such as an endless chain, so a larger cell may hold a lower and longer shape."]}, "run_times": ["search for a cluster's structures on the learned potential PET-MAD-S v1.6.0 (68 atoms): 378 s on 8 vCPUs (AMD EPYC).", "search for a cluster's structures on the learned potential PET-OMat-S v1.0.0 (68 atoms): 180 s on 8 vCPUs (AMD EPYC).", "r²SCAN+rVV10 points of a first look at a cluster (first steps chosen on PET-MAD-S v1.6.0, corrected to them), in the DFT code, 5 runs (68 atoms): 96 to 123 s each on 8 vCPUs (AMD EPYC, Intel Xeon).", "r²SCAN+rVV10 points of a first look at a cluster (first steps chosen on PET-OMat-S v1.0.0, corrected to them), in the DFT code, 4 runs (68 atoms): 76 to 118 s each on 8 vCPUs (AMD EPYC, AMD EPYC 9755, Intel Xeon).", "r²SCAN+rVV10 points that relax a cluster (first steps chosen on PET-MAD-S v1.6.0, corrected to them), in the DFT code (68 atoms): 259 s on 8 vCPUs (AMD EPYC 9755).", "r²SCAN+rVV10 points that relax a cluster, with the search for lower states (first steps chosen on PET-OMat-S v1.0.0, corrected to them), in the DFT code (68 atoms): 679 s on 16 vCPUs (Intel Xeon 6975P-C).", "r²SCAN+rVV10 points that relax a cluster, with the search for lower states (first steps chosen on PET-MAD-S v1.6.0, corrected to them), in the DFT code (68 atoms): 1,842 s on 16 vCPUs (Intel Xeon).", "RPBE points that relax a cluster, with the search for lower states (first steps chosen on PET-OMat-S v1.0.0, corrected to them), in the DFT code (68 atoms): 333 s on 16 vCPUs (AMD EPYC).", "PBEsol points that relax a cluster, with the search for lower states (first steps chosen on PET-OMat-S v1.0.0, corrected to them), in the DFT code (68 atoms): 249 s on 16 vCPUs (Intel Xeon).", "r²SCAN+rVV10 single points of a cluster lifted off its slab, with the search for lower states, in the DFT code, 2 runs (4 atoms): 136 to 238 s each on 8 vCPUs (AMD EPYC 9755, Intel Xeon).", "RPBE points that relax a cluster, with the search for lower states (first steps chosen on PET-MAD-S v1.6.0, corrected to them), in the DFT code (68 atoms): 256 s on 16 vCPUs (AMD EPYC).", "PBEsol points that relax a cluster, with the search for lower states (first steps chosen on PET-MAD-S v1.6.0, corrected to them), in the DFT code (68 atoms): 258 s on 16 vCPUs (Intel Xeon)."]}